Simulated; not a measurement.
{"property": "segregation of a dopant, solute or vacancy to a planar fault", "host": "Au", "host_structure": "fcc", "fault": "coherent twin boundary on (1 1 1)", "guest": "a vacancy of Au", "series": ["Guests on sites of Au at the coherent twin boundary on (1 1 1) in fcc Au"], "definition": "A segregation energy is that of the cell with the guest at a site, less that with it at the reference, 7.2 Å from the fault's middle. A negative one means that the fault binds the guest.", "method": "r²SCAN in VASP 6.6.1, with plane waves and PAW, in a fixed periodic cell of 168 sites, in which the faults lie 17 Å apart and the guest 10.1 Å from its images. The learned potential PET-MAD, which knows no charge, relaxed 12 starts, with the guest or its neighbours pushed off each site. r²SCAN relaxed every atom, from each ideal site, with no shake to break a start's symmetry. It took the PAW file Au, and our own optimiser moved the atoms. Any Bader charges are critic2's, on VASP's grid, and any moments are within the PAW spheres. The plane waves had a cutoff of 350 eV, with Gaussian smearing of 0.2 eV, and energies are taken to zero width. It was relaxed on 4×4×1 k-points, and its energy is on 6×6×2. Each final structure was run with and without spin, on the coarser mesh, and the lower state kept. PBEsol and RPBE repeated the main sites as single points on r²SCAN's structures, at 350 and 350 eV. The structures were scaled by 0.989 for PBEsol and 1.017 for RPBE, which brings the pure host to that functional's own volume. There is no spin–orbit coupling, and no vibration or temperature. Neighbours are listed out to 3.56 Å, or to 1.22 times the nearest one's distance if that is more. The clean fault's and the perfect crystal's values are from smaller cells, with their own meshes and cutoffs.", "known_errors": "These segregation energies haven't been checked against measurements. Wider or longer cells, or denser k-meshes, moved the energies of ten substitutional solutes in nonmagnetic elemental metals by 0.005 eV (5%) on average, and at most by 0.02. Larger cells weren't tried in compounds. A search with three times the starts and no symmetry changed one of 13 cases drawn at random, none of them an interstitial, by over 0.01 eV. That was Ni in TiN, by 0.06, which can leave its site in several directions. A metal's expansion is an estimate, corrected by the finer mesh's stress and a guessed stiffness, and can differ by 0.05 Å from its relaxed structure's. Any checks and tests that are quoted were made in another program, our DFT code, on like cells. On six nonmagnetic solutes in metals, the two programs' segregation energies differed on average by 0.005 eV (6%) in r²SCAN, and 0.006 (9%) in PBEsol and RPBE.", "segregation_energy_on_the_site_nearest_the_fault's_middle_eV": {"r2SCAN": 0.037, "PBEsol": 0.047, "RPBE": 0.029}, "agreement": "The methods agree on the sign. They span 0.018, or 48% of their mean size.", "lowest_site_near_the_fault": {"height_ang": -2.39, "segregation_energy_eV": {"r2SCAN": 0.019, "PBEsol": 0.026, "RPBE": 0.014}}, "sites": [{"height_ang": 0.0, "segregation_energy_eV": {"r2SCAN": 0.037, "PBEsol": 0.047, "RPBE": 0.029}, "r2SCAN": {"without_the_guest": {"stacking": "hexagonal", "neighbours_ang": "6 Au at 2.918, 6 Au at 2.928"}, "neighbours_ang": "6 Au at 2.855, 6 Au at 2.862", "segregation_on_the_coarser_mesh_eV": 0.027}}, {"height_ang": -2.39, "segregation_energy_eV": {"r2SCAN": 0.019, "PBEsol": 0.026, "RPBE": 0.014}, "r2SCAN": {"without_the_guest": {"stacking": "cubic", "neighbours_ang": "9 Au at 2.918, 3 Au at 2.928"}, "neighbours_ang": "3 Au at 2.848, 9 Au at 2.860", "segregation_on_the_coarser_mesh_eV": 0.013}}, {"height_ang": -4.78, "segregation_energy_eV": {"r2SCAN": 0.004}, "r2SCAN": {"without_the_guest": {"stacking": "cubic", "neighbours_ang": "12 Au at 2.918"}, "neighbours_ang": "6 Au at 2.850, 6 Au at 2.861", "segregation_on_the_coarser_mesh_eV": -0.002}}, {"height_ang": -7.16, "role": "the reference", "stands_at_eV": 0.0, "r2SCAN": {"without_the_guest": {"stacking": "cubic", "neighbours_ang": "12 Au at 2.918"}, "neighbours_ang": "6 Au at 2.848, 6 Au at 2.861"}}], "relaxation_volume_at_the_reference_from_the_cell's_pressure_r2SCAN_ang3": -6.7, "clean_fault_r2SCAN": {"energy_mJ_per_m2": 14.7, "expansion_along_the_normal_ang": 0.02, "volume_for_each_site_ang3": 17.6}, "perfect_crystal_r2SCAN": {"space_group": "Fm-3m (225)", "unstrained_cell_to_which_the_indices_refer": {"a_ang": 4.127, "b_ang": 4.127, "c_ang": 4.127, "alpha": 90.0, "beta": 90.0, "gamma": 90.0}, "bulk_modulus_at_fixed_shape_and_sites_GPa": 155}, "structures_r2SCAN": {"about": "The atoms are those nearest the guest, in Å from it, with z along the fault's normal.", "cell_ang": [[8.754, -5.054, 0.0], [0.0, 10.108, 0.0], [0.0, 0.0, 33.417]], "at_a_height_of_0.0_ang": ["Au 1.429 0.825 -2.330", "Au 1.429 0.825 2.330", "Au 0.000 -1.650 -2.330", "Au 0.000 -1.650 2.330", "Au -1.429 0.825 -2.330", "Au -1.429 0.825 2.330", "Au 1.431 2.478 0.000", "Au 2.862 0.000 0.000", "Au -1.431 -2.478 0.000", "Au 1.431 -2.478 0.000", "Au -2.862 0.000 0.000", "Au -1.431 2.478 0.000", "Au -2.908 -1.679 -2.371", "Au -2.908 -1.679 2.371", "Au 2.908 -1.679 -2.371", "Au 2.908 -1.679 2.371", "Au 0.000 3.357 -2.371", "Au 0.000 3.357 2.371", "Au -1.455 -0.840 -4.742", "Au -1.455 -0.840 4.742", "Au 1.455 -0.840 -4.742", "Au 1.455 -0.840 4.742", "Au 0.000 1.681 -4.742", "Au 0.000 1.681 4.742", "Au 2.913 3.363 -2.379", "Au 2.913 3.363 2.379", "Au 4.369 0.841 -2.379", "Au 4.369 0.841 2.379", "Au -1.456 -4.204 -2.379", "Au -1.456 -4.204 2.379"], "at_the_reference": ["Au 1.428 0.824 -2.322", "Au -1.428 -0.824 2.322", "Au 1.428 -0.824 2.322", "Au 0.000 -1.649 -2.322", "Au 0.000 1.649 2.322", "Au -1.428 0.824 -2.322", "Au 1.430 2.478 -0.001", "Au 2.861 0.000 -0.001", "Au -1.431 -2.478 -0.001", "Au 1.431 -2.478 -0.001", "Au -2.861 0.000 -0.001", "Au -1.430 2.478 -0.001", "Au 2.909 1.679 2.359", "Au 0.000 -3.358 2.359", "Au -2.909 1.679 2.359", "Au 0.000 3.358 -2.360", "Au -2.908 -1.679 -2.360", "Au 2.908 -1.679 -2.360", "Au 1.456 0.840 4.730", "Au 0.000 -1.681 4.730", "Au -1.456 0.840 4.730", "Au -1.456 -0.841 -4.730", "Au 1.456 -0.841 -4.730", "Au 0.000 1.681 -4.730", "Au -4.367 -0.841 2.362", "Au 2.912 3.361 -2.363", "Au -2.912 -3.361 2.362", "Au 4.367 0.841 -2.363", "Au -1.455 -4.202 -2.363", "Au 2.912 -3.361 2.362"]}, "run_times": ["r²SCAN relaxation of the perfect crystal, in VASP (1 atoms): 424 s on 16 vCPUs (AMD EPYC).", "r²SCAN relaxation of a fault, with single points of it and of the perfect crystal, in VASP (14 atoms): 2,223 s on 32 vCPUs (AMD EPYC).", "a search of a guest's sites and forms on the learned potential PET-MAD (168 atoms): 46 s on 16 vCPUs (AMD EPYC).", "r²SCAN runs of the wide cell without a guest, in VASP, 2 runs (168 atoms): 5,892 to 20,557 s each on 32 vCPUs (AMD EPYC).", "r²SCAN relaxation and single point of a guest at one site, in VASP, 4 runs (167 atoms): 14,738 to 18,693 s each on 32 vCPUs (AMD EPYC).", "PBEsol search for the perfect crystal's volume, in VASP (1 atoms): 59 s on 16 vCPUs (Intel Xeon).", "PBEsol single points on r²SCAN's structures, in VASP, 3 runs (167 atoms): 4,560 to 7,934 s each on 32 vCPUs (AMD EPYC, Intel Xeon).", "RPBE search for the perfect crystal's volume, in VASP (1 atoms): 77 s on 16 vCPUs (Intel Xeon).", "RPBE single points on r²SCAN's structures, in VASP, 3 runs (167 atoms): 6,194 to 8,116 s each on 32 vCPUs (Intel Xeon)."]}